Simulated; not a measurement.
{"series": "The wires of TiSi2 (C54) along [010]", "what_changes": "the diameter, and with it the cross-section's shape and any surplus element", "about": "These values are gathered from the members' own records, and the series may have further members that aren't given here. A pair of members is compared in the methods that have both. The methods disagree on it if two put it in opposite orders, each by more than any stated margin, and it's otherwise too close to tell if one is within that margin. Signs are counted likewise. A percentage is null where the mean size is within the margin. Agreement between methods doesn't show that they're right.", "quantities": [{"quantity": "the ballistic conductance per area along [010], in 1/(fΩ m²)", "methods_and_checks": ["Plane-wave DFT in VASP, for perfect, free-standing cuts through the crystal, relaxed in r²SCAN in their shortest repeat, and scaled to each other method's lattice. Sizes are nominal. The ballistic conductance counts the open channels at 300 K, and isn't a resistivity. It hasn't been checked against measurements."], "members": [{"member": "0.44 nm, of Ti3Si6", "note": "An atom moved by 1.3 Å from the ideal cut, so this has partly rebuilt itself, and may no longer have the named faces or the crystal's packing. It has moments in r²SCAN, unlike the bulk in these runs. r²SCAN tends to overestimate a metal's moments, so they may be too large or spurious. In r²SCAN, PBEsol and RPBE it has a gap, so only thermal carriers conduct, and their number is very unsure, as these functionals usually underestimate gaps. The work function is then counted from within that gap.", "r²SCAN": 0.0, "PBEsol": 0.0032, "RPBE": 0.0003}, {"member": "0.57 nm, of Ti5Si10", "note": "An atom moved by 1.4 Å from the ideal cut, so this has partly rebuilt itself, and may no longer have the named faces or the crystal's packing. In r²SCAN, PBEsol and RPBE it has a gap, so only thermal carriers conduct, and their number is very unsure, as these functionals usually underestimate gaps. The work function is then counted from within that gap.", "r²SCAN": 0.0036, "PBEsol": 0.0107, "RPBE": 0.0065}, {"member": "0.81 nm, of Ti10Si20", "note": "An atom moved by 1.0 Å from the ideal cut, so this has partly rebuilt itself, and may no longer have the named faces or the crystal's packing. It has moments in r²SCAN, unlike the bulk in these runs. r²SCAN tends to overestimate a metal's moments, so they may be too large or spurious. The methods differ by over half on the largest moment, which is part of their spread. In PBEsol and RPBE the conductance changes by over half within 0.1 eV of the chemical potential, so a small error in the levels would move it much.", "r²SCAN": 0.216, "PBEsol": 0.281, "RPBE": 0.229}, {"member": "0.95 nm, of Ti14Si28", "note": "An atom moved by 0.8 Å from the ideal cut, so this has partly rebuilt itself, and may no longer have the named faces or the crystal's packing.", "r²SCAN": 0.362, "PBEsol": 0.398, "RPBE": 0.372}, {"member": "1.32 nm, of Ti27Si54", "note": "An atom moved by 0.9 Å from the ideal cut, so this has partly rebuilt itself, and may no longer have the named faces or the crystal's packing.", "r²SCAN": 0.307, "PBEsol": 0.313, "RPBE": 0.309}, {"member": "1.55 nm, of Ti37Si74", "note": "An atom moved by 1.0 Å from the ideal cut, so this has partly rebuilt itself, and may no longer have the named faces or the crystal's packing. ", "r²SCAN": 0.269, "PBEsol": 0.277, "RPBE": 0.267}], "agreement": {"margin": 0.02, "all methods": {"on_each_member's_sign": {"agree": 4, "disagree": 0, "too_close_to_tell": 2}, "on_each_pair's_order": {"agree": 13, "disagree": 0, "too_close_to_tell": 2}}, "PBEsol against r²SCAN": {"on_each_member's_sign": {"agree": 4, "disagree": 0, "too_close_to_tell": 2}, "on_each_pair's_order": {"agree": 13, "disagree": 0, "too_close_to_tell": 2}, "mean_difference": 0.0209, "mean_absolute_difference_as_percent_of_the_mean_size": 10.8, "mean_absolute_difference_in_changes_between_members_as_percent_of_their_mean_size": 14.4}, "RPBE against r²SCAN": {"on_each_member's_sign": {"agree": 4, "disagree": 0, "too_close_to_tell": 2}, "on_each_pair's_order": {"agree": 14, "disagree": 0, "too_close_to_tell": 1}, "mean_difference": 0.00437, "mean_absolute_difference_as_percent_of_the_mean_size": 2.6, "mean_absolute_difference_in_changes_between_members_as_percent_of_their_mean_size": 3.8}}}, {"quantity": "the excess energy over the bulk and any surplus element, for the nominal surface, in J/m²", "methods_and_checks": ["Plane-wave DFT in VASP, for perfect, free-standing cuts through the crystal, relaxed in r²SCAN in their shortest repeat, and scaled to each other method's lattice. Sizes are nominal. The ballistic conductance counts the open channels at 300 K, and isn't a resistivity. It hasn't been checked against measurements."], "members": [{"member": "0.44 nm, of Ti3Si6", "note": "An atom moved by 1.3 Å from the ideal cut, so this has partly rebuilt itself, and may no longer have the named faces or the crystal's packing. It has moments in r²SCAN, unlike the bulk in these runs. r²SCAN tends to overestimate a metal's moments, so they may be too large or spurious. In r²SCAN, PBEsol and RPBE it has a gap, so only thermal carriers conduct, and their number is very unsure, as these functionals usually underestimate gaps. The work function is then counted from within that gap.", "r²SCAN": 1.79, "PBEsol": 2.07, "RPBE": 1.56}, {"member": "0.57 nm, of Ti5Si10", "note": "An atom moved by 1.4 Å from the ideal cut, so this has partly rebuilt itself, and may no longer have the named faces or the crystal's packing. In r²SCAN, PBEsol and RPBE it has a gap, so only thermal carriers conduct, and their number is very unsure, as these functionals usually underestimate gaps. The work function is then counted from within that gap.", "r²SCAN": 1.78, "PBEsol": 2.03, "RPBE": 1.54}, {"member": "0.81 nm, of Ti10Si20", "note": "An atom moved by 1.0 Å from the ideal cut, so this has partly rebuilt itself, and may no longer have the named faces or the crystal's packing. It has moments in r²SCAN, unlike the bulk in these runs. r²SCAN tends to overestimate a metal's moments, so they may be too large or spurious. The methods differ by over half on the largest moment, which is part of their spread. In PBEsol and RPBE the conductance changes by over half within 0.1 eV of the chemical potential, so a small error in the levels would move it much.", "r²SCAN": 1.9, "PBEsol": 2.11, "RPBE": 1.64}, {"member": "0.95 nm, of Ti14Si28", "note": "An atom moved by 0.8 Å from the ideal cut, so this has partly rebuilt itself, and may no longer have the named faces or the crystal's packing.", "r²SCAN": 1.93, "PBEsol": 2.12, "RPBE": 1.66}, {"member": "1.32 nm, of Ti27Si54", "note": "An atom moved by 0.9 Å from the ideal cut, so this has partly rebuilt itself, and may no longer have the named faces or the crystal's packing.", "r²SCAN": 1.93, "PBEsol": 2.13, "RPBE": 1.68}, {"member": "1.55 nm, of Ti37Si74", "note": "An atom moved by 1.0 Å from the ideal cut, so this has partly rebuilt itself, and may no longer have the named faces or the crystal's packing. ", "r²SCAN": 1.91, "PBEsol": 2.15, "RPBE": 1.67}], "agreement": {"margin": 0.03, "all methods": {"on_each_member's_sign": {"agree": 6, "disagree": 0}, "on_each_pair's_order": {"agree": 8, "disagree": 0, "too_close_to_tell": 7}}, "PBEsol against r²SCAN": {"on_each_member's_sign": {"agree": 6, "disagree": 0}, "on_each_pair's_order": {"agree": 8, "disagree": 0, "too_close_to_tell": 7}, "mean_difference": 0.228, "mean_absolute_difference_as_percent_of_the_mean_size": 12.2, "mean_absolute_difference_in_changes_between_members_as_percent_of_their_mean_size": 53.4}, "RPBE against r²SCAN": {"on_each_member's_sign": {"agree": 6, "disagree": 0}, "on_each_pair's_order": {"agree": 8, "disagree": 0, "too_close_to_tell": 7}, "mean_difference": -0.248, "mean_absolute_difference_as_percent_of_the_mean_size": 13.3, "mean_absolute_difference_in_changes_between_members_as_percent_of_their_mean_size": 22.9}}}]}